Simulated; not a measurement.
{"material": "Fm-3m Co₂MnAl(110) on Pnnm PtO₂(100)", "family": "metals on semiconductors and insulators", "design": {"substrate": "PtO2", "film": "Co2MnAl", "fit": 1}, "method": "One abrupt interface between two stoichiometric slabs in vacuum, at 0 K, with the film strained to the substrate. Indices are on the axes of each space group's standard setting. Each crystal was relaxed beforehand in r²SCAN+rVV10 in VASP. The learned potential PET-MAD ranked its faces and endings, and with D3 chose the arrangement, and but for magnetic metals and some other magnets set the film's thinning and inner displacements and each slab's far face, which DFT holds as they are. r²SCAN+rVV10 in our DFT code (PAW, 480 eV, dipole correction) relaxed up to 6 Å on each side of the interface, and the same atoms of each slab alone, for up to three pairs of endings. The values are those of the pair with the highest work of separation less the cost of its two cuts, which is the potential's less what the bare slabs gain in DFT. Band edges are those of the unstrained bulk crystals in HSE06, plus any spin–orbit shift from r²SCAN in VASP, lined up by the atoms' potentials in each slab's middle, and followed to the interface along any field there.", "check_against_measurements": {"summary": "The barriers were compared with published measurements on 249 pairs, whatever face was measured and with a pair's two barriers related by its measured gap, and were 0.45 eV off for electrons and 0.53 for holes (root mean square), with the largest misses on wide gaps. Their differences between two substrates under one metal beat predicting none, though for electrons only narrowly without the gaps of over 5 eV, but those between two metals on one substrate didn't: they were 0.44 eV off against 0.38, though 70% of those measured at 0.2 eV or more had the right sign. The works were compared with those of 62 pairs, mostly from liquid drops on ceramics or glass and then raised by 28% (the median by which the solid metals' calculated surface energies exceed their liquids' measured surface tensions), and were 0.76 J/m² too high on average, most of all on nitrides, SiC and diamond, and their differences were worse than predicting none (1.04 against 0.54 J/m²). The dipole is unchecked. Where two metals' barriers were calculated to differ by 0.65 eV or more, the measured difference was typically a third of that, so a ranking of metals is the calculation's, and may not hold in real contacts. The 25 electron barriers that were calculated at 0.6 eV or less, with 1.5 eV or more for holes, were 0.5 eV too low on average. About a fifth of the library was added after this comparison: most of its magnets, ordered alloys and semimetals, every crystal of over 24 atoms, and those with Pr, Nd or a noble gas. Eleven electron barriers with those metals, seven of them Cr's, were then 0.77 eV off, or 0.43 without Cr on BN, which was 2.2 eV too low. Three more were stopped unfinished.", "properties": {"electron barrier": {"bar": "missed, with an error in a change of substrate of 0.63 eV, against a bar of 0.40 and 1.31 for predicting no change", "least_change_taken_as_resolved": "0.65 eV"}, "hole barrier": {"bar": "missed, with an error in a change of substrate of 0.80 eV, against a bar of 0.40 and 1.71 for predicting no change", "least_change_taken_as_resolved": "0.8 eV"}}, "failed": {"a barrier's change between two metals on one substrate": "an error of 0.44 eV, against a bar of 0.40 and 0.38 for predicting no change", "work of separation": "an error in a change of 1.04 J/m², against a bar of 0.45 and 0.54 for predicting no change"}}, "known_limit": "Against measurements of liquid metals on crystals with a gap, this method's works of separation did worse than predicting no change. They are those of ideal, clean faces, and can be many times the measured ones, above all on diamond, SiC and nitrides.", "warnings": ["r²SCAN often makes a magnetic metal's moments too large, as it may Co₂MnAl's.", "Nothing tests how far the two crystals would react in time, or whether this interface could be grown. Other faces, endings or oxygen contents can give very different values."], "caution": "Some of these results are doubtful; see the notes after them.", "substrate": {"formula": "PtO2", "space_group": "Pnnm", "lattice_lengths_A": [4.501, 4.525, 3.154], "face": "(100)", "cells_in_the_ending": 1, "outer_planes_before_relaxing": "O, Pt at 0.6 Å, O at 1.3 Å, O at 2.3 Å", "on_the_relaxed_bare_face": "each element's outermost atom lies at a depth of 0.0 Å for O and 0.9 Å for Pt", "hse06_gap_eV": 2.11, "r2scan_rvv10_gap_without_spin_orbit_coupling_eV": 0.87, "spin_orbit_coupling_included": true, "bare_ionisation_energy_eV": 8.12, "bare_electron_affinity_eV": 6.01}, "film": {"formula": "Co2MnAl", "space_group": "Fm-3m", "lattice_lengths_A": [5.646, 5.646, 5.646], "face": "(110)", "cells_in_the_ending": 1, "outer_planes_before_relaxing": "Co₂MnAl, Co₂MnAl at 2.0 Å", "on_the_relaxed_bare_face": "each element's outermost atom lies at a depth of 0.0 Å for Co, 0.1 Å for Al and 0.1 Å for Mn", "note": "The lattice lengths are the unstrained crystal's, and the bare levels the strained film's.", "bare_work_function_eV": 4.98}, "fit": "2 cells of Co₂MnAl(110) on 3 of PtO₂(100), with [001] along [01-1], in 42.8 Å² and 138 atoms; the film is strained by −1.8% and −3.2% in the plane and +2.8% along its normal", "values": {"electron_barrier_eV": 0.95, "hole_barrier_eV": 1.17, "work_of_separation_J_per_m2": 3.81, "shortest_distance_across_A": 1.84, "interface_dipole_eV": -1.97}, "standard_errors": {}, "definitions": {"electron_barrier_eV": "The substrate's conduction edge less the Fermi level.", "hole_barrier_eV": "The Fermi level less the substrate's valence edge.", "work_of_separation_J_per_m2": "The energy to part the interface into two relaxed slabs, with the film still strained.", "shortest_distance_across_A": "The shortest distance between an atom of the substrate and one of the film.", "interface_dipole_eV": "How far joining raises the film's levels against the substrate's, from where a common vacuum level puts them."}, "search": ["the learned potential PET-MAD, with D3's dispersion, relaxed 32 placings, and has a work of separation of 3.51 J/m² for this one", "PtO₂ ends, before relaxing and in one cell of its face, in O, Pt at 0.6 Å, O at 1.3 Å, O at 2.3 Å", "Co₂MnAl ends, before relaxing and in one cell of its face, in Co₂MnAl, Co₂MnAl at 2.0 Å", "the potential has no spin, and was given Ni in place of Co and Cr in place of Mn", "in the search, magnetic Co₂MnAl kept its bulk's structure throughout"], "other_endings": [], "bonding": "shortest distance across 1.84 Å (Al–O, the film's atom first); contacts within 1.17 times their covalent radii and 0.7 Å of both atoms' shortest: Al–O 4.7 per nm² at 1.84–1.85 Å, Co–O 9.3 per nm² at 1.87–2.01 Å, Mn–O 4.7 per nm² at 1.97–2.21 Å, Co–Pt 9.3 per nm² at 2.54–2.65 Å, Mn–Pt 4.7 per nm² at 2.62–2.69 Å", "magnetism": ["bulk Co₂MnAl is ferromagnetic, with 0.8 µB on Co and 2.9 µB on Mn and 4.1 µB for each formula unit, which came lowest from 10 collinear starts in VASP's r²SCAN before it was relaxed, by 54 meV for each magnetic atom; longer and non-collinear orders weren't tried, and the real crystal's may differ", "in our DFT code's spheres, which differ from VASP's, its magnetic atoms nearest the interface have 1.7 to 2.0 µB on Co, against 1.4 µB on Co at the bare face; inside the slab they have 0.8 to 0.9 µB on Co and 2.8 µB on Mn", "with spins started as in the bulk, the joined cell has 58.0 µB, and its parts 57.3"], "moments_of_the_structures_atoms_bohr_magnetons": [-0.24, 0.03, -0.01, 0.08, 0.04, 0.02, 0.0, -0.0, -0.0, 0.0, -0.0, -0.0, -0.0, -0.0, -0.0, -0.0, -0.0, -0.0, -0.0, -0.0, -0.0, -0.0, -0.0, -0.01, -0.0, -0.01, -0.04, 0.03, 0.09, 0.1, -0.24, 0.03, -0.01, 0.08, 0.04, 0.02, 0.0, -0.0, -0.0, 0.0, -0.0, -0.0, -0.0, -0.0, -0.0, -0.0, -0.0, -0.0, -0.0, -0.0, -0.0, -0.0, -0.0, 0.0, -0.0, -0.01, -0.03, 0.0, 0.03, -0.03, -0.24, 0.03, -0.01, 0.08, 0.04, 0.02, 0.0, -0.0, -0.0, 0.0, -0.0, -0.0, -0.0, -0.0, -0.0, -0.0, -0.0, -0.0, -0.0, -0.0, 0.0, 0.0, -0.0, 0.0, -0.01, 0.0, 0.0, -0.0, -0.03, 0.02, 1.31, 1.31, 3.27, -0.09, 1.01, 1.02, 2.81, -0.1, 0.86, 0.87, 2.77, -0.09, 0.82, 0.92, 2.73, -0.09, 1.03, 0.98, 2.87, -0.08, 0.58, 1.67, 2.75, -0.02, 1.31, 1.31, 3.27, -0.09, 1.02, 1.02, 2.81, -0.1, 0.85, 0.87, 2.79, -0.09, 0.9, 0.88, 2.74, -0.09, 1.01, 0.94, 2.93, -0.08, 1.99, 1.4, 3.38, -0.02], "structure": {"cell_A": [[3.154, 4.525, 0.0], [-6.309, 4.525, 0.0], [0.0, 0.0, 48.0]], "symbols": "O Pt O O Pt O O Pt O O Pt O O Pt O O Pt O O Pt O O Pt O O Pt O O Pt O O Pt O O Pt O O Pt O O Pt O O Pt O O Pt O O Pt O O Pt O O Pt O O Pt O O Pt O O Pt O O Pt O O Pt O O Pt O O Pt O O Pt O O Pt O O Pt O O Pt O Co Co Mn Al Co Co Mn Al Co Co Mn Al Co Co Mn Al Co Co Mn Al Co Co Mn Al Co Co Mn Al Co Co Mn Al Co Co Mn Al Co Co Mn Al Co Co Mn Al Co Co Mn Al", "substrate_atoms": 90, "positions_from_the_learned_potential_A": [[-3.15, 5.97, 7.14], [-1.58, 6.8, 7.98], [-3.16, 7.9, 8.6], [-1.58, 5.62, 9.58], [-3.15, 4.52, 10.22], [-4.73, 3.44, 10.87], [-3.15, 5.71, 11.83], [-1.58, 6.79, 12.48], [-3.15, 7.87, 13.11], [-1.58, 5.61, 14.1], [-3.15, 4.52, 14.73], [-4.73, 3.44, 15.36], [-3.15, 5.7, 16.35], [-1.58, 6.79, 16.98], [-3.15, 7.87, 17.61], [-1.58, 5.61, 18.6], [-3.15, 4.52, 19.23], [-4.73, 3.44, 19.86], [-3.15, 5.7, 20.85], [-1.58, 6.79, 21.48], [-3.15, 7.87, 22.11], [-1.58, 5.61, 23.1], [-3.15, 4.52, 23.72], [-4.73, 3.44, 24.32], [-3.17, 5.7, 25.32], [-1.59, 6.8, 25.93], [-3.15, 7.87, 26.55], [-1.62, 5.73, 27.58], [-3.15, 4.68, 28.29], [-4.74, 3.44, 29.05], [0.0, 1.44, 7.14], [1.57, 2.27, 7.98], [-0.0, 3.37, 8.6], [-4.73, 5.62, 9.58], [-3.15, 9.05, 10.22], [1.58, 3.44, 10.87], [0.0, 1.19, 11.83], [1.58, 2.26, 12.48], [0.0, 3.35, 13.11], [-4.73, 5.61, 14.1], [0.0, 0.0, 14.73], [1.58, 3.44, 15.36], [0.0, 1.18, 16.35], [1.58, 2.26, 16.98], [0.0, 3.35, 17.61], [-4.73, 5.61, 18.6], [0.0, 0.0, 19.23], [1.58, 3.44, 19.86], [0.0, 1.18, 20.85], [1.58, 2.26, 21.48], [0.0, 3.35, 22.11], [-4.73, 5.61, 23.1], [-0.0, 0.0, 23.72], [1.57, 3.44, 24.35], [-0.0, 1.18, 25.34], [1.56, 2.28, 25.96], [0.02, 3.31, 26.7], [-4.77, 5.74, 27.65], [-6.27, 4.56, 28.27], [-3.98, 7.46, 29.38], [0.0, 5.97, 7.14], [-1.58, 2.27, 7.98], [-3.16, 3.37, 8.6], [1.58, 5.62, 9.58], [0.0, 4.52, 10.22], [-1.58, 3.44, 10.87], [0.0, 5.71, 11.83], [-1.58, 2.26, 12.48], [-3.15, 3.35, 13.11], [1.58, 5.61, 14.1], [-0.0, 4.52, 14.73], [-1.58, 3.44, 15.36], [0.0, 5.7, 16.35], [-1.58, 2.26, 16.98], [-3.15, 3.35, 17.61], [1.58, 5.61, 18.6], [-0.0, 4.52, 19.23], [-1.58, 3.44, 19.86], [0.0, 5.7, 20.85], [-1.58, 2.26, 21.48], [-3.15, 3.35, 22.11], [1.58, 5.61, 23.1], [-0.0, 4.53, 23.73], [-1.58, 3.44, 24.38], [0.01, 5.7, 25.34], [-1.57, 2.28, 26.0], [-3.17, 3.31, 26.62], [-1.52, 1.12, 27.67], [0.04, 4.74, 28.44], [-1.56, 3.6, 28.86], [-5.15, 4.72, 40.86], [-3.57, 6.99, 40.86], [0.37, 2.46, 40.86], [1.95, 4.72, 40.86], [1.16, 3.59, 38.81], [-0.42, 1.33, 38.81], [-2.79, 8.12, 38.81], [-4.36, 5.86, 38.81], [-5.15, 4.72, 36.76], [-3.57, 6.99, 36.76], [0.37, 2.46, 36.76], [1.95, 4.72, 36.76], [1.16, 3.59, 34.71], [-0.42, 1.33, 34.71], [-2.79, 8.12, 34.71], [-4.36, 5.86, 34.71], [-5.15, 4.72, 32.65], [-3.57, 6.99, 32.65], [0.37, 2.46, 32.65], [1.95, 4.72, 32.65], [1.16, 3.59, 30.6], [-0.42, 1.33, 30.6], [-2.79, 8.12, 30.6], [-4.36, 5.86, 30.6], [-2.0, 2.46, 40.86], [-0.42, 4.72, 40.86], [-2.79, 4.72, 40.86], [-1.21, 6.99, 40.86], [-2.0, 5.86, 38.81], [-3.57, 3.59, 38.81], [0.37, 5.86, 38.81], [-1.21, 3.59, 38.81], [-2.0, 2.46, 36.76], [-0.42, 4.72, 36.76], [-2.79, 4.72, 36.76], [-1.21, 6.99, 36.76], [-2.0, 5.86, 34.71], [-3.57, 3.59, 34.71], [0.37, 5.86, 34.71], [-1.21, 3.59, 34.71], [-2.0, 2.46, 32.65], [-0.42, 4.72, 32.65], [-2.79, 4.72, 32.65], [-1.21, 6.99, 32.65], [-2.0, 5.86, 30.6], [-3.57, 3.59, 30.6], [0.37, 5.86, 30.6], [-1.21, 3.59, 30.6]], "relaxed_positions_A": [[-3.15, 5.97, 7.14], [-1.58, 6.8, 7.98], [-3.16, 7.9, 8.6], [-1.58, 5.62, 9.58], [-3.15, 4.52, 10.22], [-4.73, 3.44, 10.87], [-3.15, 5.71, 11.83], [-1.58, 6.79, 12.48], [-3.15, 7.87, 13.11], [-1.58, 5.61, 14.1], [-3.15, 4.52, 14.73], [-4.73, 3.44, 15.36], [-3.15, 5.7, 16.35], [-1.58, 6.79, 16.98], [-3.15, 7.87, 17.61], [-1.58, 5.61, 18.6], [-3.15, 4.52, 19.23], [-4.73, 3.44, 19.86], [-3.15, 5.7, 20.85], [-1.58, 6.79, 21.48], [-3.15, 7.87, 22.11], [-1.58, 5.61, 23.1], [-3.15, 4.53, 23.72], [-4.73, 3.44, 24.29], [-3.17, 5.72, 25.31], [-1.6, 6.83, 25.91], [-3.16, 7.89, 26.54], [-1.63, 5.78, 27.58], [-3.12, 4.62, 28.16], [-4.6, 3.57, 29.01], [0.0, 1.44, 7.14], [1.57, 2.27, 7.98], [-0.0, 3.37, 8.6], [-4.73, 5.62, 9.58], [-3.15, 9.05, 10.22], [1.58, 3.44, 10.87], [0.0, 1.19, 11.83], [1.58, 2.26, 12.48], [0.0, 3.35, 13.11], [-4.73, 5.61, 14.1], [0.0, 0.0, 14.73], [1.58, 3.44, 15.36], [0.0, 1.18, 16.35], [1.58, 2.26, 16.98], [0.0, 3.35, 17.61], [-4.73, 5.61, 18.6], [0.0, 0.0, 19.23], [1.58, 3.44, 19.86], [0.0, 1.18, 20.85], [1.58, 2.26, 21.48], [0.0, 3.35, 22.11], [-4.73, 5.61, 23.1], [-0.0, 0.01, 23.72], [1.57, 3.45, 24.31], [0.0, 1.18, 25.35], [1.56, 2.3, 25.93], [0.01, 3.31, 26.69], [-4.71, 5.78, 27.62], [-6.2, 4.61, 28.29], [-3.88, 7.55, 29.47], [0.0, 5.97, 7.14], [-1.58, 2.27, 7.98], [-3.16, 3.37, 8.6], [1.58, 5.62, 9.58], [0.0, 4.52, 10.22], [-1.58, 3.44, 10.87], [0.0, 5.71, 11.83], [-1.58, 2.26, 12.48], [-3.15, 3.35, 13.11], [1.58, 5.61, 14.1], [0.0, 4.52, 14.73], [-1.58, 3.44, 15.36], [0.0, 5.7, 16.35], [-1.58, 2.26, 16.98], [-3.15, 3.35, 17.61], [1.58, 5.61, 18.6], [0.0, 4.52, 19.23], [-1.58, 3.44, 19.86], [0.0, 5.7, 20.85], [-1.58, 2.26, 21.48], [-3.15, 3.35, 22.11], [1.58, 5.61, 23.1], [-0.0, 4.53, 23.73], [-1.57, 3.43, 24.37], [-0.01, 5.69, 25.35], [-1.57, 2.24, 25.99], [-3.17, 3.32, 26.54], [-1.54, 1.05, 27.71], [0.05, 4.55, 28.46], [-1.63, 3.47, 29.0], [-5.04, 5.03, 40.79], [-3.46, 7.29, 40.79], [0.48, 2.76, 40.79], [2.06, 5.03, 40.79], [1.27, 3.89, 38.74], [-0.31, 1.63, 38.74], [-2.67, 8.42, 38.74], [-4.25, 6.16, 38.74], [-5.04, 5.03, 36.69], [-3.46, 7.29, 36.69], [0.48, 2.76, 36.69], [2.06, 5.03, 36.69], [1.27, 3.9, 34.66], [-0.31, 1.63, 34.66], [-2.67, 8.42, 34.68], [-4.25, 6.16, 34.7], [-5.02, 5.03, 32.66], [-3.51, 7.3, 32.69], [0.45, 2.74, 32.62], [2.07, 5.06, 32.62], [1.24, 3.88, 30.64], [-0.26, 1.62, 30.43], [-2.7, 8.42, 30.79], [-4.18, 6.15, 30.63], [-1.88, 2.76, 40.79], [-0.31, 5.03, 40.79], [-2.67, 5.03, 40.79], [-1.09, 7.29, 40.79], [-1.88, 6.16, 38.74], [-3.46, 3.89, 38.74], [0.48, 6.16, 38.74], [-1.09, 3.89, 38.74], [-1.88, 2.76, 36.69], [-0.31, 5.03, 36.69], [-2.67, 5.03, 36.69], [-1.09, 7.29, 36.69], [-1.88, 6.16, 34.64], [-3.46, 3.89, 34.64], [0.49, 6.16, 34.67], [-1.1, 3.89, 34.67], [-1.91, 2.78, 32.61], [-0.28, 5.01, 32.68], [-2.65, 5.06, 32.57], [-1.12, 7.26, 32.62], [-1.78, 6.28, 29.53], [-3.51, 3.87, 30.59], [0.46, 6.1, 30.62], [-1.12, 3.97, 30.69]], "largest_force_eV_per_A": 0.064}, "notes_on_the_results": {"warnings": ["Alone, the slab of PtO₂ has states deep in its gap, as a face that isn't fully reconstructed does. Its bare levels, the dipole and the work may therefore be far from a real surface's, and so may the line-up where the crystals hardly bond.", "The crystals have begun to react or mix, and the values include that. These atoms have lost at least half of their shortest bonds to their own crystal, and are bonded to the other: 1 O of PtO₂ (from Pt to Al)."]}, "run_times": ["structure search with the learned potential PET-MAD and D3 (138 atoms): 310 s on 16 vCPUs (Intel Xeon).", "r²SCAN+rVV10 potentials and edges of a bulk crystal in our DFT code (6 atoms): 5 s on 16 vCPUs (AMD EPYC).", "HSE06 band edges of a bulk crystal in our DFT code (6 atoms): 6 s on 16 vCPUs (AMD EPYC).", "r²SCAN+rVV10 relaxation of a slab in our DFT code, 4 runs (48 to 138 atoms): 115 to 3,663 s each on 16 vCPUs (AMD EPYC).", "r²SCAN+rVV10 single point of a slab in our DFT code (138 atoms): 621 s on 60 vCPUs (AMD EPYC).", "r²SCAN+rVV10 single point of a slab in our DFT code, 2 runs (48 to 90 atoms): 87 to 243 s each on 16 vCPUs (AMD EPYC)."]}